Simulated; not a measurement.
{"formula": "RaGdAgSe3", "space_group": "Cmcm", "property": "band gap", "method": {"name": "HSE06, without phonons or spin–orbit coupling, but for the values that name the coupling", "program": "dft", "known_error": "In our tests on 80 compounds of Cu or Ag, HSE06 missed the measured gap by 0.35 eV on average, and was usually too narrow."}, "notes": ["Whether the gap is direct is judged in the zone of the magnetic cell, which is twice as large as the crystal's primitive cell and folds its bands.", "That is with the moments along c, and is only an estimate, since a magnet's band edges may be other states in the two methods.", "The remaining notes are on the crystal's structure and ground state.", "Nearly all the compounds of Ra from which the hull is built are copies of like elements' compounds, so a missing competing phase is likelier than usual.", "r²SCAN+rVV10 can choose the wrong magnetic order, or give one to a crystal that really has none."], "values": {"band_gap_eV": 2.15, "gap_type": "indirect", "least_direct_gap_eV": 2.46, "band_gap_with_spin_orbit_eV": 2.05}, "structure": {"cell": {"a": 4.312, "b": 14.391, "c": 10.788}, "sites": [["Ag", "4c", 0, 0.4673, 0.25], ["Ra", "4c", 0, 0.7487, 0.25], ["Gd", "4a", 0, 0, 0], ["Se", "4c", 0, 0.0741, 0.25], ["Se", "8f", 0, 0.3652, 0.049]], "relaxed_in": "r²SCAN+rVV10", "starting_structure": "a guess, made by putting other elements into another crystal's structure, with its cell estimated from like compounds, by learned potentials and a fit to DFT's volumes"}, "ground_state": {"method": "r²SCAN+rVV10", "program": "dft", "energy_above_hull_meV_per_atom": 0, "band_gap_eV": 1.73, "band_gap_with_spin_orbit_eV": 1.63, "magnetic_order": "antiferromagnetic"}, "notes_on_the_results": {"notes": ["The gap with spin–orbit coupling is HSE06's, less the 0.10 eV that the coupling takes from the gap in r²SCAN+rVV10 on this structure."]}, "run_times": {"this_property": ["HSE06 single point with band energies (24 atoms, 6 k-points, bands at 1 k-point, spin-polarised): 61 s on 32 vCPUs (Intel Xeon).", "PBEsol+U single point (24 atoms, 4 k-points, spin-polarised): 69 s on 4 vCPUs (Intel Xeon).", "HSE06 single point (24 atoms, 6 k-points, spin-polarised): 54 s on 32 vCPUs (Intel Xeon).", "Together these used 66 vCPU-minutes."]}}